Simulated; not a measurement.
{"material": "Cmcm TiSi₂(010) on I4/mmm Ca₄As₂O(001)", "family": "metals on semiconductors and insulators", "design": {"substrate": "Ca4As2O", "film": "TiSi2 Cmcm", "fit": 1}, "method": "One abrupt interface between two stoichiometric slabs in vacuum, at 0 K, with the film strained to the substrate. Indices are on the axes of each space group's standard setting. Each crystal was relaxed beforehand in r²SCAN+rVV10 in VASP. The learned potential PET-MAD ranked its faces and endings, and with D3 chose the arrangement, and but for magnetic metals and some other magnets set the film's thinning and inner displacements and each slab's far face, which DFT holds as they are. r²SCAN+rVV10 in our DFT code (PAW, 480 eV, dipole correction) relaxed up to 6 Å on each side of the interface, and the same atoms of each slab alone, for up to three pairs of endings. The values are those of the pair with the highest work of separation less the cost of its two cuts, which is the potential's less what the bare slabs gain in DFT. Band edges are those of the unstrained bulk crystals in HSE06, plus any spin–orbit shift from r²SCAN in VASP, lined up by the atoms' potentials in each slab's middle, and followed to the interface along any field there.", "check_against_measurements": {"summary": "The barriers were compared with published measurements on 249 pairs, whatever face was measured and with a pair's two barriers related by its measured gap, and were 0.45 eV off for electrons and 0.53 for holes (root mean square), with the largest misses on wide gaps. Their differences between two substrates under one metal beat predicting none, though for electrons only narrowly without the gaps of over 5 eV, but those between two metals on one substrate didn't: they were 0.44 eV off against 0.38, though 70% of those measured at 0.2 eV or more had the right sign. The works were compared with those of 62 pairs, mostly from liquid drops on ceramics or glass and then raised by 28% (the median by which the solid metals' calculated surface energies exceed their liquids' measured surface tensions), and were 0.76 J/m² too high on average, most of all on nitrides, SiC and diamond, and their differences were worse than predicting none (1.04 against 0.54 J/m²). The dipole is unchecked. Where two metals' barriers were calculated to differ by 0.65 eV or more, the measured difference was typically a third of that, so a ranking of metals is the calculation's, and may not hold in real contacts. The 25 electron barriers that were calculated at 0.6 eV or less, with 1.5 eV or more for holes, were 0.5 eV too low on average. About a fifth of the library was added after this comparison: most of its magnets, ordered alloys and semimetals, every crystal of over 24 atoms, and those with Pr, Nd or a noble gas. Eleven electron barriers with those metals, seven of them Cr's, were then 0.77 eV off, or 0.43 without Cr on BN, which was 2.2 eV too low. Three more were stopped unfinished.", "properties": {"electron barrier": {"bar": "missed, with an error in a change of substrate of 0.63 eV, against a bar of 0.40 and 1.31 for predicting no change", "least_change_taken_as_resolved": "0.65 eV"}, "hole barrier": {"bar": "missed, with an error in a change of substrate of 0.80 eV, against a bar of 0.40 and 1.71 for predicting no change", "least_change_taken_as_resolved": "0.8 eV"}}, "failed": {"a barrier's change between two metals on one substrate": "an error of 0.44 eV, against a bar of 0.40 and 0.38 for predicting no change", "work of separation": "an error in a change of 1.04 J/m², against a bar of 0.45 and 0.54 for predicting no change"}}, "known_limit": "Against measurements of liquid metals on crystals with a gap, this method's works of separation did worse than predicting no change. They are those of ideal, clean faces, and can be many times the measured ones, above all on diamond, SiC and nitrides. Our DFT code often warns that a k-mesh, which is shifted off Γ, lacks the crystal's symmetry. For 107 bulk crystals with that warning, the HSE06 gaps were within 0.1 eV of VASP's. Its effect on the slabs is untested.", "warnings": ["Nothing tests how far the two crystals would react in time, or whether this interface could be grown. Other faces, endings or oxygen contents can give very different values."], "substrate": {"formula": "Ca4As2O", "space_group": "I4/mmm", "lattice_lengths_A": [4.53, 4.53, 15.358], "face": "(001)", "cells_in_the_ending": 1, "outer_planes_before_relaxing": "Ca, As at 0.5 Å, Ca₂O at 2.6 Å", "on_the_relaxed_bare_face": "each element's outermost atom lies at a depth of 0.0 Å for Ca, 0.4 Å for As and 2.5 Å for O", "hse06_gap_eV": 1.86, "r2scan_rvv10_gap_without_spin_orbit_coupling_eV": 1.55, "spin_orbit_coupling_included": true, "bare_ionisation_energy_eV": 3.91, "bare_electron_affinity_eV": 2.05}, "film": {"formula": "TiSi2", "space_group": "Cmcm", "lattice_lengths_A": [3.522, 13.501, 3.563], "face": "(010)", "cells_in_the_ending": 1, "outer_planes_before_relaxing": "Ti, Si at 0.6 Å, Si at 2.2 Å, Ti at 2.8 Å", "on_the_relaxed_bare_face": "each element's outermost atom lies at a depth of 0.0 Å for Si and 0.0 Å for Ti", "note": "The lattice lengths are the unstrained crystal's, and the bare levels the strained film's.", "bare_work_function_eV": 3.74}, "fit": "8 cells of TiSi₂(010) on 5 of Ca₄As₂O(001), with [101] along [2-10], in 102.6 Å² and 201 atoms; the film is strained by +1.7% and +0.5% in the plane and −0.5% along its normal", "values": {"electron_barrier_eV": 0.42, "hole_barrier_eV": 1.44, "work_of_separation_J_per_m2": 1.14, "shortest_distance_across_A": 2.68, "interface_dipole_eV": 1.27}, "standard_errors": {}, "definitions": {"electron_barrier_eV": "The substrate's conduction edge less the Fermi level.", "hole_barrier_eV": "The Fermi level less the substrate's valence edge.", "work_of_separation_J_per_m2": "The energy to part the interface into two relaxed slabs, with the film still strained.", "shortest_distance_across_A": "The shortest distance between an atom of the substrate and one of the film.", "interface_dipole_eV": "How far joining raises the film's levels against the substrate's, from where a common vacuum level puts them."}, "search": ["the learned potential PET-MAD, with D3's dispersion, relaxed 30 placings of 3 pairs of endings, and has a work of separation of 1.37 J/m² for this one", "Ca₄As₂O ends, before relaxing and in one cell of its face, in Ca, As at 0.5 Å, Ca₂O at 2.6 Å", "TiSi₂ ends, before relaxing and in one cell of its face, in Ti, Si at 0.6 Å, Si at 2.2 Å, Ti at 2.8 Å"], "other_endings": ["in the same DFT with TiSi₂ ending in Si, Ti at 0.6 Å, Si₂ at 2.6 Å, which ranks 0.08 J/m² behind: electron barrier 0.45 eV, hole barrier 1.41 eV, dipole +1.73 eV and work of separation 0.98 J/m², with a bare work function of 4.23 eV for TiSi₂ and Si–As nearest across (its joined cell's furthest atom, of Si, moved 0.44 Å)", "in the same DFT with TiSi₂ ending in Si₂, Ti at 2.0 Å, Si at 2.6 Å, which ranks 0.08 J/m² behind: electron barrier 0.77 eV, hole barrier 1.09 eV, dipole +2.45 eV and work of separation 1.06 J/m², with a bare work function of 5.27 eV for TiSi₂ and Si–As nearest across (its joined cell's furthest atom, of Ca, moved 0.36 Å)"], "bonding": "shortest distance across 2.68 Å (Ti–Ca, the film's atom first); contacts within 1.17 times their covalent radii and 0.7 Å of both atoms' shortest: Ti–Ca 8.8 per nm² at 2.68–3.35 Å, Ti–As 4.9 per nm² at 2.83–3.06 Å, Si–Ca 3.9 per nm² at 2.92–2.93 Å", "structure": {"cell_A": [[4.53, 9.061, 0.0], [-9.061, 4.53, 0.0], [0.0, 0.0, 48.0]], "symbols": "Ca As Ca Ca O As Ca Ca As Ca Ca O As Ca Ca As Ca Ca O As Ca Ca As Ca Ca O As Ca Ca As Ca Ca O As Ca Ca As Ca Ca O As Ca Ca As Ca Ca O As Ca Ca As Ca Ca O As Ca Ca As Ca Ca O As Ca Ca As Ca Ca O As Ca Ca As Ca Ca O As Ca Ca As Ca Ca O As Ca Ca As Ca Ca O As Ca Ca As Ca Ca O As Ca Ca As Ca Ca O As Ca Si Si Ti Si Si Ti Si Si Ti Si Si Ti Si Si Ti Si Si Ti Si Si Ti Si Si Ti Si Si Ti Si Si Ti Si Si Ti Si Si Ti Si Si Ti Si Si Ti Si Si Ti Si Si Ti Si Si Ti Si Si Ti Si Si Ti Si Si Ti Si Si Ti Si Si Ti Si Si Ti Si Si Ti Si Si Ti Si Si Ti Si Si Ti Si Si Ti Si Si Ti Si Si Ti Si Si Ti Si Si Ti", "substrate_atoms": 105, "positions_from_the_learned_potential_A": [[-4.53, 4.53, 7.01], [-2.27, 6.79, 7.41], [-2.27, 4.53, 9.52], [-4.53, 6.8, 9.53], [-4.53, 4.53, 9.48], [-2.27, 6.8, 11.62], [-4.53, 4.53, 12.15], [-2.27, 6.8, 14.57], [-4.53, 4.53, 15.1], [-4.53, 6.8, 17.2], [-2.27, 4.53, 17.2], [-2.27, 6.8, 17.2], [-0.0, 9.06, 19.3], [-2.27, 6.8, 19.83], [-4.53, 4.53, 22.25], [-2.27, 6.8, 22.78], [-2.26, 4.53, 24.9], [-4.52, 6.8, 24.74], [-4.53, 4.53, 24.82], [-2.42, 6.79, 27.08], [-0.0, 9.06, 27.43], [-4.53, 9.06, 7.01], [-2.27, 11.32, 7.41], [-2.27, 9.06, 9.52], [-4.53, 11.33, 9.53], [-4.53, 9.06, 9.48], [-2.27, 11.33, 11.62], [-4.53, 9.06, 12.15], [-2.27, 11.33, 14.57], [-4.53, 9.06, 15.1], [-4.53, 11.33, 17.2], [-2.27, 9.06, 17.2], [-2.27, 11.33, 17.2], [-4.53, 4.53, 19.3], [-2.27, 11.33, 19.83], [-4.53, 9.06, 22.25], [-2.27, 11.33, 22.78], [-2.27, 9.07, 24.9], [-4.53, 11.33, 24.9], [-4.53, 9.06, 24.82], [-2.26, 11.48, 27.09], [-4.65, 4.75, 27.28], [0.0, 0.0, 7.01], [-6.8, 6.79, 7.41], [-6.8, 4.53, 9.52], [-0.0, 2.27, 9.53], [4.53, 9.06, 9.48], [-6.8, 6.8, 11.62], [-9.06, 4.53, 12.15], [-6.8, 6.8, 14.57], [-9.06, 4.53, 15.1], [0.0, 2.27, 17.2], [-6.8, 4.53, 17.2], [-6.8, 6.8, 17.2], [-4.53, 9.06, 19.3], [-6.8, 6.8, 19.83], [-9.06, 4.53, 22.25], [-6.8, 6.8, 22.78], [-6.79, 4.52, 24.74], [-0.01, 2.26, 24.75], [-4.53, 13.59, 24.82], [-6.79, 6.8, 26.83], [-4.77, 8.96, 27.29], [0.0, 4.53, 7.01], [2.26, 6.79, 7.41], [2.26, 4.53, 9.52], [-0.0, 6.8, 9.53], [-0.0, 4.53, 9.48], [2.27, 6.8, 11.62], [0.0, 4.53, 12.15], [2.27, 6.8, 14.57], [0.0, 4.53, 15.1], [0.0, 6.8, 17.2], [-6.8, 9.06, 17.2], [2.27, 6.8, 17.2], [4.53, 9.06, 19.3], [2.27, 6.8, 19.83], [0.0, 4.53, 22.25], [2.27, 6.8, 22.78], [2.26, 4.54, 24.74], [-0.01, 6.79, 24.9], [-0.0, 4.53, 24.82], [2.26, 6.64, 27.08], [-8.82, 4.63, 27.28], [0.0, 9.06, 7.01], [-2.27, 2.26, 7.41], [2.26, 9.06, 9.52], [-0.0, 11.33, 9.53], [-0.0, 9.06, 9.48], [-2.27, 2.27, 11.62], [0.0, 9.06, 12.15], [-2.27, 2.27, 14.57], [0.0, 9.06, 15.1], [-4.53, 2.27, 17.2], [2.27, 9.06, 17.2], [-2.27, 2.27, 17.2], [-0.0, 4.53, 19.3], [-2.27, 2.27, 19.83], [0.0, 9.06, 22.25], [-2.27, 2.27, 22.78], [2.27, 9.05, 24.91], [-4.52, 2.27, 24.9], [-0.0, 9.06, 25.01], [-2.1, 2.27, 27.08], [0.12, 4.31, 27.28], [-5.1, 7.36, 40.99], [-2.83, 6.23, 40.98], [-4.53, 5.66, 38.97], [-3.4, 7.92, 38.5], [-3.96, 3.96, 36.88], [-2.83, 6.23, 36.28], [-4.52, 5.68, 34.33], [-3.37, 7.93, 34.29], [-5.07, 7.34, 32.33], [-2.77, 6.18, 31.66], [-4.56, 5.57, 30.11], [-2.26, 4.53, 29.54], [-2.83, 11.89, 40.99], [-0.56, 10.76, 40.98], [-2.26, 10.19, 38.97], [-5.66, 3.39, 38.5], [-1.69, 8.49, 36.88], [-0.56, 10.76, 36.28], [-2.26, 10.21, 34.33], [-5.68, 3.42, 34.3], [-2.88, 11.93, 32.35], [-0.63, 10.84, 31.83], [-2.29, 10.06, 29.93], [0.01, 9.06, 30.2], [-3.96, 3.96, 40.99], [-1.7, 2.83, 40.98], [-3.39, 2.26, 38.97], [-2.26, 4.53, 38.5], [1.7, 9.63, 36.88], [-1.69, 2.83, 36.28], [-3.42, 2.29, 34.33], [-2.26, 4.53, 34.31], [-3.98, 4.01, 32.37], [-1.75, 2.88, 31.66], [-3.54, 2.36, 30.0], [-1.29, 1.31, 29.7], [-0.57, 5.1, 40.99], [1.7, 3.96, 40.98], [0.0, 3.39, 38.97], [1.14, 5.66, 38.5], [0.57, 1.7, 36.88], [1.7, 3.96, 36.28], [-0.0, 3.39, 34.33], [1.16, 5.65, 34.3], [-0.55, 5.06, 32.37], [1.75, 3.95, 31.7], [0.04, 3.49, 30.11], [-6.79, 6.8, 29.54], [-1.7, 8.49, 40.99], [0.57, 7.36, 40.98], [-1.13, 6.79, 38.97], [0.0, 9.06, 38.5], [-0.56, 5.1, 36.88], [0.57, 7.36, 36.28], [-1.11, 6.78, 34.33], [0.0, 9.06, 34.34], [-1.66, 8.47, 32.37], [0.64, 7.28, 31.83], [-0.98, 6.71, 29.99], [1.34, 5.79, 29.75], [1.7, 9.63, 40.99], [3.97, 8.49, 40.98], [2.27, 7.92, 38.97], [-1.13, 1.13, 38.5], [2.84, 6.23, 36.88], [3.97, 8.49, 36.28], [2.26, 7.92, 34.32], [-1.15, 1.14, 34.29], [1.67, 9.65, 32.37], [3.91, 8.52, 31.7], [2.31, 8.06, 29.92], [-4.52, 11.32, 29.58], [0.57, 1.7, 40.99], [-6.23, 5.09, 40.98], [-7.92, 4.53, 38.97], [-6.79, 6.79, 38.5], [-2.83, 11.89, 36.88], [-6.22, 5.1, 36.28], [-7.94, 4.55, 34.33], [-6.79, 6.8, 34.29], [0.55, 1.72, 32.33], [-6.27, 5.11, 31.7], [-8.02, 4.62, 30.12], [-5.86, 3.27, 29.75], [2.83, 6.23, 40.99], [-3.96, 9.62, 40.98], [-5.66, 9.06, 38.97], [-4.53, 11.32, 38.5], [-5.09, 7.36, 36.88], [-3.96, 9.63, 36.28], [-5.64, 9.04, 34.33], [-4.53, 11.33, 34.3], [2.89, 6.19, 32.35], [-3.9, 9.6, 31.71], [-5.56, 8.97, 30.12], [-3.23, 7.75, 29.69]], "relaxed_positions_A": [[-4.53, 4.53, 7.01], [-2.27, 6.79, 7.41], [-2.27, 4.53, 9.52], [-4.53, 6.8, 9.53], [-4.53, 4.53, 9.48], [-2.27, 6.8, 11.62], [-4.53, 4.53, 12.15], [-2.27, 6.8, 14.57], [-4.53, 4.53, 15.1], [-4.53, 6.8, 17.2], [-2.27, 4.53, 17.2], [-2.27, 6.8, 17.2], [0.0, 9.06, 19.3], [-2.27, 6.8, 19.83], [-4.53, 4.53, 22.25], [-2.27, 6.8, 22.78], [-2.26, 4.53, 24.93], [-4.52, 6.8, 24.75], [-4.52, 4.53, 24.77], [-2.42, 6.8, 27.06], [-0.0, 9.06, 27.49], [-4.53, 9.06, 7.01], [-2.27, 11.32, 7.41], [-2.27, 9.06, 9.52], [-4.53, 11.33, 9.53], [-4.53, 9.06, 9.48], [-2.27, 11.33, 11.62], [-4.53, 9.06, 12.15], [-2.27, 11.33, 14.57], [-4.53, 9.06, 15.1], [-4.53, 11.33, 17.2], [-2.27, 9.06, 17.2], [-2.27, 11.33, 17.2], [-4.53, 4.53, 19.3], [-2.27, 11.33, 19.83], [-4.53, 9.06, 22.25], [-2.27, 11.33, 22.78], [-2.27, 9.07, 24.94], [-4.53, 11.33, 24.93], [-4.53, 9.07, 24.78], [-2.26, 11.48, 27.06], [-4.66, 4.81, 27.33], [0.0, 0.0, 7.01], [-6.8, 6.79, 7.41], [-6.8, 4.53, 9.52], [-0.0, 2.27, 9.53], [4.53, 9.06, 9.48], [-6.8, 6.8, 11.62], [-9.06, 4.53, 12.15], [-6.8, 6.8, 14.57], [-9.06, 4.53, 15.1], [0.0, 2.27, 17.2], [-6.8, 4.53, 17.2], [-6.8, 6.8, 17.2], [-4.53, 9.06, 19.3], [-6.8, 6.8, 19.83], [-9.06, 4.53, 22.25], [-6.8, 6.8, 22.78], [-6.79, 4.52, 24.74], [-0.01, 2.26, 24.75], [-4.53, 13.58, 24.78], [-6.79, 6.8, 26.8], [-4.81, 8.93, 27.31], [0.0, 4.53, 7.01], [2.26, 6.79, 7.41], [2.26, 4.53, 9.52], [-0.0, 6.8, 9.53], [-0.0, 4.53, 9.48], [2.27, 6.8, 11.62], [0.0, 4.53, 12.15], [2.27, 6.8, 14.57], [0.0, 4.53, 15.1], [0.0, 6.8, 17.2], [-6.8, 9.06, 17.2], [2.27, 6.8, 17.2], [4.53, 9.06, 19.3], [2.27, 6.8, 19.83], [0.0, 4.53, 22.25], [2.27, 6.8, 22.78], [2.26, 4.54, 24.74], [-0.01, 6.79, 24.93], [-0.01, 4.53, 24.77], [2.26, 6.64, 27.06], [-8.78, 4.66, 27.31], [0.0, 9.06, 7.01], [-2.27, 2.26, 7.41], [2.26, 9.06, 9.52], [-0.0, 11.33, 9.53], [-0.0, 9.06, 9.48], [-2.27, 2.27, 11.62], [0.0, 9.06, 12.15], [-2.27, 2.27, 14.57], [0.0, 9.06, 15.1], [-4.53, 2.27, 17.2], [2.27, 9.06, 17.2], [-2.27, 2.27, 17.2], [0.0, 4.53, 19.3], [-2.27, 2.27, 19.83], [0.0, 9.06, 22.25], [-2.27, 2.27, 22.78], [2.27, 9.05, 24.94], [-4.52, 2.27, 24.94], [0.0, 9.06, 24.98], [-2.11, 2.26, 27.06], [0.13, 4.26, 27.32], [-5.1, 7.36, 41.12], [-2.83, 6.23, 41.1], [-4.53, 5.66, 39.09], [-3.4, 7.93, 38.62], [-3.96, 3.96, 37.0], [-2.83, 6.23, 36.4], [-4.52, 5.67, 34.42], [-3.38, 7.93, 34.39], [-5.08, 7.36, 32.41], [-2.81, 6.2, 31.75], [-4.56, 5.59, 30.14], [-2.26, 4.53, 29.65], [-2.83, 11.89, 41.12], [-0.57, 10.76, 41.1], [-2.26, 10.19, 39.09], [-5.66, 3.4, 38.62], [-1.7, 8.5, 37.0], [-0.56, 10.76, 36.4], [-2.26, 10.21, 34.42], [-5.67, 3.42, 34.41], [-2.88, 11.93, 32.45], [-0.63, 10.81, 31.86], [-2.28, 10.09, 30.0], [0.0, 9.06, 30.17], [-3.97, 3.97, 41.12], [-1.7, 2.83, 41.1], [-3.4, 2.26, 39.09], [-2.26, 4.53, 38.62], [1.7, 9.63, 37.0], [-1.7, 2.83, 36.4], [-3.41, 2.28, 34.42], [-2.26, 4.53, 34.4], [-3.97, 3.99, 32.44], [-1.72, 2.86, 31.75], [-3.51, 2.33, 30.14], [-1.25, 1.25, 29.78], [-0.57, 5.1, 41.12], [1.7, 3.96, 41.1], [0.0, 3.39, 39.09], [1.13, 5.66, 38.62], [0.57, 1.7, 37.0], [1.7, 3.97, 36.4], [-0.0, 3.39, 34.42], [1.15, 5.65, 34.41], [-0.55, 5.07, 32.44], [1.74, 3.94, 31.75], [0.03, 3.47, 30.14], [-6.79, 6.8, 29.63], [-1.7, 8.5, 41.12], [0.57, 7.36, 41.1], [-1.13, 6.79, 39.09], [0.0, 9.06, 38.62], [-0.56, 5.1, 37.0], [0.57, 7.36, 36.4], [-1.12, 6.78, 34.42], [0.0, 9.06, 34.42], [-1.69, 8.48, 32.45], [0.64, 7.31, 31.86], [-1.01, 6.73, 30.14], [1.28, 5.76, 29.82], [1.7, 9.63, 41.12], [3.96, 8.49, 41.1], [2.27, 7.93, 39.09], [-1.13, 1.13, 38.62], [2.83, 6.23, 37.0], [3.97, 8.5, 36.4], [2.27, 7.91, 34.42], [-1.14, 1.13, 34.39], [1.69, 9.65, 32.45], [3.93, 8.5, 31.74], [2.29, 8.03, 30.0], [-4.53, 11.33, 29.63], [0.56, 1.7, 41.12], [-6.23, 5.1, 41.1], [-7.93, 4.53, 39.09], [-6.79, 6.79, 38.62], [-2.83, 11.89, 37.0], [-6.23, 5.1, 36.4], [-7.94, 4.54, 34.42], [-6.79, 6.8, 34.39], [0.55, 1.7, 32.41], [-6.27, 5.12, 31.75], [-8.01, 4.6, 30.13], [-5.81, 3.31, 29.82], [2.83, 6.23, 41.12], [-3.96, 9.63, 41.1], [-5.66, 9.06, 39.09], [-4.53, 11.32, 38.62], [-5.09, 7.36, 37.0], [-3.96, 9.63, 36.4], [-5.65, 9.05, 34.42], [-4.53, 11.33, 34.4], [2.88, 6.19, 32.45], [-3.92, 9.63, 31.74], [-5.57, 8.99, 30.13], [-3.28, 7.82, 29.78]], "largest_force_eV_per_A": 0.036}, "run_times": ["structure search with the learned potential PET-MAD and D3 (201 atoms): 336 s on 16 vCPUs (AMD EPYC).", "r²SCAN+rVV10 potentials and edges of a bulk crystal in our DFT code (7 atoms): 5 s on 16 vCPUs (AMD EPYC).", "HSE06 band edges of a bulk crystal in our DFT code (7 atoms): 9 s on 16 vCPUs (AMD EPYC).", "r²SCAN+rVV10 relaxation of a slab in our DFT code, 7 runs (96 to 201 atoms): 89 to 852 s each on 16 vCPUs (Intel Xeon).", "r²SCAN+rVV10 single point of a slab in our DFT code, 3 runs (201 atoms): 347 to 438 s each on 60 vCPUs (AMD EPYC, Intel Xeon).", "r²SCAN+rVV10 single point of a slab in our DFT code, 4 runs (96 to 105 atoms): 176 to 294 s each on 16 vCPUs (AMD EPYC, Intel Xeon)."]}